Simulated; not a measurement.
{"material": "Pm-3m Ca₃BiN(100) on I4/mmm Ca₄As₂O(001)", "family": "junctions of semiconductors and insulators", "design": {"substrate": "Ca4As2O", "film": "Ca3BiN", "fit": 1}, "method": "One abrupt interface between two stoichiometric slabs in vacuum, at 0 K, with the film strained to the substrate. Indices are on the axes of each space group's standard setting. Each crystal was relaxed beforehand in r²SCAN+rVV10 in VASP. The learned potential PET-MAD ranked its faces and endings, and with D3 chose the arrangement, and but for magnetic metals and some other magnets set the film's thinning and inner displacements and each slab's far face, which DFT holds as they are. r²SCAN+rVV10 in our DFT code (PAW, 480 eV, dipole correction) relaxed up to 6 Å on each side of the interface, and the same atoms of each slab alone, for up to three pairs of endings. The values are those of the pair with the highest work of separation less the cost of its two cuts, which is the potential's less what the bare slabs gain in DFT. Band edges are those of the unstrained bulk crystals in HSE06, plus any spin–orbit shift, lined up by the atoms' potentials in each slab's middle, and followed to the interface along any field there. The spin–orbit shifts of Ca₃BiN are HSE06's own, on that build. They're how far the whole zone's edges move, against the mean potential, when the coupling is turned on. The spin–orbit shifts of Ca₄As₂O are from r²SCAN in VASP.", "check_against_measurements": {"summary": "The valence offsets were compared with published measurements on 103 pairs, whatever face was measured, and the conduction offsets on 40, many of them derived from measured gaps. They were 0.91 and 0.93 eV off (root mean square). Half of the valence offsets were within 0.38 eV, but 19 missed by over 1 eV, and the worst by 3.9 eV. Sorted afterwards, those with a face that is said to be made neutral by a partly filled plane, or with a warning of a field, did no better than predicting no change, and those with a gap of over 6 eV were about 1.2 eV off. The work and the dipole are unchecked. About a fifth of the library was added after this comparison: most of its magnets, ordered alloys and semimetals, every crystal of over 24 atoms, and those with Pr, Nd or a noble gas.", "properties": {"valence offset": {"bar": "missed, with a mean error in a change of 0.92 eV, against a bar of 0.35 and 1.76 for predicting no change", "least_change_taken_as_resolved": "0.95 eV"}, "conduction offset": {"bar": "missed, with a mean error in a change of 0.70 eV, against a bar of 0.35 and 1.42 for predicting no change", "least_change_taken_as_resolved": "0.95 eV"}}}, "known_limit": "Our DFT code often warns that a k-mesh, which is shifted off Γ, lacks the crystal's symmetry. For 107 bulk crystals with that warning, the HSE06 gaps were within 0.1 eV of VASP's. Its effect on the slabs is untested.", "warnings": ["Nothing tests how far the two crystals would react in time, or whether this interface could be grown. Other faces, endings or oxygen contents can give very different values."], "caution": "Some of these results are doubtful; see the notes after them.", "substrate": {"formula": "Ca4As2O", "space_group": "I4/mmm", "lattice_lengths_A": [4.53, 4.53, 15.358], "face": "(001)", "cells_in_the_ending": 1, "outer_planes_before_relaxing": "Ca, As at 0.5 Å, Ca₂O at 2.6 Å", "on_the_relaxed_bare_face": "each element's outermost atom lies at a depth of 0.0 Å for Ca, 0.4 Å for As and 2.5 Å for O", "hse06_gap_eV": 1.86, "r2scan_rvv10_gap_without_spin_orbit_coupling_eV": 1.55, "spin_orbit_coupling_included": true, "bare_ionisation_energy_eV": 3.91, "bare_electron_affinity_eV": 2.05}, "film": {"formula": "Ca3BiN", "space_group": "Pm-3m", "lattice_lengths_A": [4.877, 4.877, 4.877], "face": "(100)", "cells_in_the_ending": 2, "outer_planes_before_relaxing": "Ca₂N, Ca₂Bi₂ at 2.4 Å", "on_the_relaxed_bare_face": "each element's outermost atom lies at a depth of 0.0 Å for Ca, 0.1 Å for N and 2.2 Å for Bi", "note": "The lattice lengths are the unstrained crystal's, and the bare levels the strained film's.", "hse06_gap_eV": 0.6, "r2scan_rvv10_gap_without_spin_orbit_coupling_eV": 0.7, "spin_orbit_coupling_included": true, "bare_ionisation_energy_eV": 2.41, "bare_electron_affinity_eV": 1.81}, "fit": "4 cells of Ca₃BiN(100) on 5 of Ca₄As₂O(001), with [010] along [2-10], in 102.6 Å² and 205 atoms; the film is strained by +3.9% and +3.9% in the plane and −1.5% along its normal", "values": {"valence_offset_eV": 0.9, "conduction_offset_eV": -0.35, "work_of_separation_J_per_m2": 1.04, "shortest_distance_across_A": 2.19, "interface_dipole_eV": -0.59, "alignment": "straddling (type I), with the lower conduction edge in Ca₃BiN and the higher valence edge in Ca₃BiN"}, "standard_errors": {}, "definitions": {"valence_offset_eV": "The film's valence edge less the substrate's.", "conduction_offset_eV": "The film's conduction edge less the substrate's.", "work_of_separation_J_per_m2": "The energy to part the interface into two relaxed slabs, with the film still strained.", "shortest_distance_across_A": "The shortest distance between an atom of the substrate and one of the film.", "interface_dipole_eV": "How far joining raises the film's levels against the substrate's, from where a common vacuum level puts them."}, "search": ["the learned potential PET-MAD, with D3's dispersion, relaxed 32 placings of 2 pairs of endings, and has a work of separation of 1.09 J/m² for this one", "Ca₄As₂O ends, before relaxing and in one cell of its face, in Ca, As at 0.5 Å, Ca₂O at 2.6 Å", "Ca₃BiN(100) is made neutral by a partly filled outer plane, and ends, before relaxing and in 2 cells of its face, in Ca₂N, Ca₂Bi₂ at 2.4 Å"], "other_endings": ["in the same DFT with Ca₃BiN ending in CaBi, Ca₄N₂ at 2.4 Å, which ranks 0.58 J/m² behind: valence offset +0.82 eV, conduction offset −0.43 eV, dipole +0.69 eV and work of separation 0.54 J/m², with a bare ionisation energy of 3.77 eV for Ca₃BiN and Bi–As nearest across (its joined cell's furthest atom, of Ca, moved 0.83 Å; less sure, for the start of a reaction or of mixing)"], "bonding": "shortest distance across 2.19 Å (N–Ca, the film's atom first); contacts within 1.17 times their covalent radii and 0.7 Å of both atoms' shortest: N–Ca 1.9 per nm² at 2.19–2.29 Å, Ca–As 3.9 per nm² at 2.88–3.10 Å", "structure": {"cell_A": [[4.53, 9.061, 0.0], [-9.061, 4.53, 0.0], [0.0, 0.0, 60.48]], "symbols": "Ca As Ca Ca O As Ca Ca As Ca Ca O As Ca Ca As Ca Ca O As Ca Ca As Ca Ca O As Ca Ca As Ca Ca O As Ca Ca As Ca Ca O As Ca Ca As Ca Ca O As Ca Ca As Ca Ca O As Ca Ca As Ca Ca O As Ca Ca As Ca Ca O As Ca Ca As Ca Ca O As Ca Ca As Ca Ca O As Ca Ca As Ca Ca O As Ca Ca As Ca Ca O As Ca Ca As Ca Ca O As Ca Ca Ca N Ca Bi Ca Bi Ca Ca N Ca Ca N Ca Bi Ca Bi Ca Ca N Ca Ca N Ca Bi Ca Bi Ca Ca N Ca Ca N Ca Bi Ca Bi Ca Ca N Ca Ca N Ca Bi Ca Bi Ca Ca N Ca Ca N Ca Bi Ca Bi Ca Ca N Ca Ca N Ca Bi Ca Bi Ca Ca N Ca Ca N Ca Bi Ca Bi Ca Ca N Ca Ca N Ca Bi Ca Bi Ca Ca N Ca Ca N Ca Bi Ca Bi Ca Ca N", "substrate_atoms": 105, "positions_from_the_learned_potential_A": [[-4.53, 4.53, 7.02], [-2.27, 6.79, 7.43], [-2.27, 4.53, 9.54], [-4.53, 6.8, 9.54], [-4.53, 4.53, 9.49], [-2.27, 6.8, 11.64], [-4.53, 4.53, 12.17], [-2.27, 6.8, 14.59], [-4.53, 4.53, 15.12], [-4.53, 6.8, 17.22], [-2.27, 4.53, 17.22], [-2.27, 6.8, 17.22], [-0.0, 9.06, 19.32], [-2.27, 6.8, 19.85], [-4.53, 4.53, 22.26], [-2.27, 6.8, 22.79], [-2.26, 4.54, 24.84], [-4.56, 6.81, 24.9], [-4.52, 4.51, 24.96], [-2.29, 6.84, 26.9], [0.02, 9.14, 27.46], [-4.53, 9.06, 7.02], [-2.27, 11.32, 7.43], [-2.27, 9.06, 9.54], [-4.53, 11.33, 9.54], [-4.53, 9.06, 9.49], [-2.27, 11.33, 11.64], [-4.53, 9.06, 12.17], [-2.27, 11.33, 14.59], [-4.53, 9.06, 15.12], [-4.53, 11.33, 17.22], [-2.27, 9.06, 17.22], [-2.27, 11.33, 17.22], [-4.53, 4.53, 19.32], [-2.27, 11.33, 19.85], [-4.53, 9.06, 22.26], [-2.27, 11.33, 22.79], [-2.29, 9.08, 24.89], [-4.54, 11.29, 24.91], [-4.53, 9.05, 24.7], [-2.23, 11.34, 27.05], [-4.53, 4.34, 27.37], [0.0, 0.0, 7.02], [-6.8, 6.79, 7.43], [-6.8, 4.53, 9.54], [-0.0, 2.27, 9.54], [4.53, 9.06, 9.49], [-6.8, 6.8, 11.64], [-9.06, 4.53, 12.17], [-6.8, 6.8, 14.59], [-9.06, 4.53, 15.12], [0.0, 2.27, 17.22], [-6.8, 4.53, 17.22], [-6.8, 6.8, 17.22], [-4.53, 9.06, 19.32], [-6.8, 6.8, 19.85], [-9.06, 4.53, 22.26], [-6.8, 6.8, 22.79], [-6.8, 4.51, 24.86], [0.01, 2.28, 24.93], [4.52, 9.05, 24.96], [-6.86, 6.69, 26.96], [-4.31, 8.99, 27.81], [0.0, 4.53, 7.02], [2.26, 6.79, 7.43], [2.26, 4.53, 9.54], [-0.0, 6.8, 9.54], [-0.0, 4.53, 9.49], [2.27, 6.8, 11.64], [0.0, 4.53, 12.17], [2.27, 6.8, 14.59], [0.0, 4.53, 15.12], [0.0, 6.8, 17.22], [-6.8, 9.06, 17.22], [2.27, 6.8, 17.22], [4.53, 9.06, 19.32], [2.27, 6.8, 19.85], [0.0, 4.53, 22.26], [2.27, 6.8, 22.79], [-6.77, 9.06, 24.93], [0.02, 6.82, 24.81], [0.0, 4.55, 24.87], [2.29, 6.85, 27.01], [-4.49, 13.52, 27.42], [0.0, 9.06, 7.02], [-2.27, 2.26, 7.43], [2.26, 9.06, 9.54], [-0.0, 11.33, 9.54], [-0.0, 9.06, 9.49], [-2.27, 2.27, 11.64], [0.0, 9.06, 12.17], [-2.27, 2.27, 14.59], [0.0, 9.06, 15.12], [-4.53, 2.27, 17.22], [2.27, 9.06, 17.22], [-2.27, 2.27, 17.22], [-0.0, 4.53, 19.32], [-2.27, 2.27, 19.85], [0.0, 9.06, 22.26], [-2.27, 2.27, 22.79], [2.27, 9.06, 24.89], [-0.01, 11.31, 24.84], [0.0, 9.07, 24.96], [-2.25, 2.26, 27.12], [-0.06, 4.84, 27.4], [-3.54, 10.39, 53.36], [-0.12, 0.23, 53.46], [-2.6, 12.27, 53.41], [-6.9, 3.66, 51.18], [3.06, 6.6, 51.32], [-4.92, 7.62, 51.06], [0.87, 2.21, 51.02], [-3.66, 10.13, 48.88], [4.24, 8.94, 48.8], [-2.56, 12.34, 48.75], [-5.96, 5.54, 48.66], [1.98, 4.43, 48.77], [-4.82, 7.82, 48.8], [-2.55, 12.35, 46.38], [3.11, 6.69, 46.38], [-4.82, 7.82, 46.38], [0.85, 2.16, 46.38], [-3.68, 10.09, 43.98], [4.24, 8.95, 43.98], [-2.55, 12.35, 43.98], [-5.95, 5.56, 43.98], [1.98, 4.42, 43.98], [-4.82, 7.82, 43.98], [-2.55, 12.35, 41.58], [3.11, 6.69, 41.58], [-4.82, 7.82, 41.58], [0.85, 2.16, 41.58], [-3.68, 10.09, 39.18], [4.24, 8.95, 39.18], [-2.55, 12.35, 39.18], [-5.95, 5.56, 39.18], [1.98, 4.42, 39.18], [-4.82, 7.82, 39.18], [-2.55, 12.35, 36.78], [3.11, 6.69, 36.78], [-4.82, 7.82, 36.78], [0.85, 2.16, 36.78], [-3.67, 10.1, 34.5], [4.25, 8.96, 34.43], [-2.53, 12.33, 34.33], [-5.92, 5.61, 34.22], [2.01, 4.38, 34.4], [-4.8, 7.85, 34.38], [-2.65, 12.22, 32.03], [3.11, 6.8, 32.33], [-4.55, 8.38, 31.9], [0.65, 1.98, 32.04], [-6.21, 6.53, 29.74], [2.19, 5.45, 29.66], [-5.17, 8.42, 29.76], [0.99, 8.13, 53.36], [-4.65, 2.49, 53.46], [1.93, 10.0, 53.41], [-2.37, 1.4, 51.18], [-1.47, 8.87, 51.32], [-0.39, 5.35, 51.06], [-3.66, 4.47, 51.02], [0.87, 7.86, 48.88], [-0.29, 11.2, 48.8], [1.97, 10.08, 48.75], [-1.43, 3.27, 48.66], [-2.55, 6.7, 48.77], [-0.29, 5.55, 48.8], [1.98, 10.09, 46.38], [-1.42, 8.95, 46.38], [-0.29, 5.56, 46.38], [-3.68, 4.42, 46.38], [0.85, 7.82, 43.98], [-0.29, 11.22, 43.98], [1.98, 10.09, 43.98], [-1.42, 3.29, 43.98], [-2.55, 6.69, 43.98], [-0.29, 5.56, 43.98], [1.98, 10.09, 41.58], [-1.42, 8.95, 41.58], [-0.29, 5.56, 41.58], [-3.68, 4.42, 41.58], [0.85, 7.82, 39.18], [-0.29, 11.22, 39.18], [1.98, 10.09, 39.18], [-1.42, 3.29, 39.18], [-2.55, 6.69, 39.18], [-0.29, 5.56, 39.18], [1.98, 10.09, 36.78], [-1.42, 8.95, 36.78], [-0.29, 5.56, 36.78], [-3.68, 4.42, 36.78], [0.81, 7.8, 34.48], [-0.3, 11.23, 34.35], [1.92, 10.11, 34.38], [-1.44, 3.29, 34.35], [-2.57, 6.69, 34.31], [-0.32, 5.52, 34.4], [1.9, 9.85, 32.12], [-1.31, 8.96, 31.97], [-0.07, 5.6, 32.05], [-3.84, 4.45, 31.67], [-1.3, 3.22, 29.85], [-2.07, 6.62, 29.75], [-0.27, 5.17, 29.69]], "relaxed_positions_A": [[-4.53, 4.53, 7.02], [-2.27, 6.79, 7.43], [-2.27, 4.53, 9.54], [-4.53, 6.8, 9.54], [-4.53, 4.53, 9.49], [-2.27, 6.8, 11.64], [-4.53, 4.53, 12.17], [-2.27, 6.8, 14.59], [-4.53, 4.53, 15.12], [-4.53, 6.8, 17.22], [-2.27, 4.53, 17.22], [-2.27, 6.8, 17.22], [0.0, 9.06, 19.32], [-2.27, 6.8, 19.85], [-4.53, 4.53, 22.26], [-2.27, 6.8, 22.79], [-2.26, 4.54, 24.86], [-4.56, 6.81, 24.91], [-4.52, 4.51, 24.95], [-2.29, 6.84, 26.91], [0.01, 9.14, 27.48], [-4.53, 9.06, 7.02], [-2.27, 11.32, 7.43], [-2.27, 9.06, 9.54], [-4.53, 11.33, 9.54], [-4.53, 9.06, 9.49], [-2.27, 11.33, 11.64], [-4.53, 9.06, 12.17], [-2.27, 11.33, 14.59], [-4.53, 9.06, 15.12], [-4.53, 11.33, 17.22], [-2.27, 9.06, 17.22], [-2.27, 11.33, 17.22], [-4.53, 4.53, 19.32], [-2.27, 11.33, 19.85], [-4.53, 9.06, 22.26], [-2.27, 11.33, 22.79], [-2.29, 9.07, 24.9], [-4.53, 11.29, 24.92], [-4.54, 9.05, 24.68], [-2.23, 11.34, 27.02], [-4.53, 4.33, 27.4], [0.0, 0.0, 7.02], [-6.8, 6.79, 7.43], [-6.8, 4.53, 9.54], [-0.0, 2.27, 9.54], [4.53, 9.06, 9.49], [-6.8, 6.8, 11.64], [-9.06, 4.53, 12.17], [-6.8, 6.8, 14.59], [-9.06, 4.53, 15.12], [0.0, 2.27, 17.22], [-6.8, 4.53, 17.22], [-6.8, 6.8, 17.22], [-4.53, 9.06, 19.32], [-6.8, 6.8, 19.85], [-9.06, 4.53, 22.26], [-6.8, 6.8, 22.79], [-6.8, 4.51, 24.87], [0.01, 2.28, 24.94], [4.52, 9.05, 24.95], [-6.85, 6.68, 26.96], [-4.32, 8.98, 27.84], [0.0, 4.53, 7.02], [2.26, 6.79, 7.43], [2.26, 4.53, 9.54], [-0.0, 6.8, 9.54], [-0.0, 4.53, 9.49], [2.27, 6.8, 11.64], [0.0, 4.53, 12.17], [2.27, 6.8, 14.59], [0.0, 4.53, 15.12], [0.0, 6.8, 17.22], [-6.8, 9.06, 17.22], [2.27, 6.8, 17.22], [4.53, 9.06, 19.32], [2.27, 6.8, 19.85], [0.0, 4.53, 22.26], [2.27, 6.8, 22.79], [-6.78, 9.06, 24.94], [0.01, 6.82, 24.82], [0.0, 4.55, 24.85], [2.28, 6.85, 27.0], [-4.5, 13.51, 27.43], [0.0, 9.06, 7.02], [-2.27, 2.26, 7.43], [2.26, 9.06, 9.54], [-0.0, 11.33, 9.54], [-0.0, 9.06, 9.49], [-2.27, 2.27, 11.64], [0.0, 9.06, 12.17], [-2.27, 2.27, 14.59], [0.0, 9.06, 15.12], [-4.53, 2.27, 17.22], [2.27, 9.06, 17.22], [-2.27, 2.27, 17.22], [0.0, 4.53, 19.32], [-2.27, 2.27, 19.85], [0.0, 9.06, 22.26], [-2.27, 2.27, 22.79], [2.27, 9.06, 24.9], [-0.01, 11.31, 24.85], [0.0, 9.07, 24.95], [-2.26, 2.26, 27.1], [-0.06, 4.84, 27.44], [-3.53, 10.4, 53.38], [-0.12, 0.23, 53.47], [-2.6, 12.28, 53.43], [-6.89, 3.67, 51.2], [3.07, 6.61, 51.33], [-4.91, 7.63, 51.08], [0.87, 2.21, 51.04], [-3.66, 10.13, 48.9], [4.24, 8.95, 48.81], [-2.55, 12.35, 48.77], [-5.95, 5.54, 48.68], [1.99, 4.44, 48.79], [-4.82, 7.82, 48.82], [-2.55, 12.36, 46.4], [3.12, 6.7, 46.4], [-4.81, 7.83, 46.4], [0.85, 2.16, 46.4], [-3.68, 10.09, 44.0], [4.25, 8.96, 44.0], [-2.55, 12.36, 44.0], [-5.94, 5.56, 44.0], [1.98, 4.43, 44.0], [-4.81, 7.83, 44.0], [-2.55, 12.36, 41.6], [3.12, 6.7, 41.6], [-4.81, 7.83, 41.6], [0.85, 2.16, 41.6], [-3.68, 10.09, 39.2], [4.25, 8.96, 39.2], [-2.55, 12.36, 39.2], [-5.94, 5.56, 39.2], [1.98, 4.43, 39.2], [-4.81, 7.83, 39.2], [-2.55, 12.36, 36.79], [3.12, 6.7, 36.79], [-4.81, 7.83, 36.79], [0.85, 2.16, 36.79], [-3.66, 10.11, 34.51], [4.26, 8.96, 34.45], [-2.53, 12.33, 34.35], [-5.92, 5.62, 34.23], [2.03, 4.4, 34.41], [-4.8, 7.86, 34.38], [-2.64, 12.23, 32.05], [3.13, 6.82, 32.31], [-4.54, 8.38, 31.92], [0.65, 1.99, 32.07], [-6.22, 6.52, 29.77], [2.17, 5.45, 29.68], [-5.19, 8.41, 29.77], [1.0, 8.13, 53.38], [-4.65, 2.5, 53.47], [1.93, 10.01, 53.43], [-2.36, 1.4, 51.2], [-1.46, 8.87, 51.33], [-0.38, 5.36, 51.08], [-3.66, 4.48, 51.04], [0.87, 7.87, 48.9], [-0.29, 11.21, 48.81], [1.98, 10.09, 48.77], [-1.42, 3.28, 48.68], [-2.54, 6.71, 48.79], [-0.29, 5.56, 48.82], [1.98, 10.09, 46.4], [-1.41, 8.96, 46.4], [-0.28, 5.56, 46.4], [-3.68, 4.43, 46.4], [0.85, 7.83, 44.0], [-0.28, 11.23, 44.0], [1.98, 10.09, 44.0], [-1.41, 3.3, 44.0], [-2.55, 6.7, 44.0], [-0.28, 5.56, 44.0], [1.98, 10.09, 41.6], [-1.41, 8.96, 41.6], [-0.28, 5.56, 41.6], [-3.68, 4.43, 41.6], [0.85, 7.83, 39.2], [-0.28, 11.23, 39.2], [1.98, 10.09, 39.2], [-1.41, 3.3, 39.2], [-2.55, 6.7, 39.2], [-0.28, 5.56, 39.2], [1.98, 10.09, 36.79], [-1.41, 8.96, 36.79], [-0.28, 5.56, 36.79], [-3.68, 4.43, 36.79], [0.81, 7.81, 34.49], [-0.29, 11.23, 34.37], [1.93, 10.11, 34.4], [-1.42, 3.3, 34.37], [-2.56, 6.7, 34.31], [-0.31, 5.53, 34.41], [1.91, 9.85, 32.15], [-1.29, 8.95, 31.99], [-0.07, 5.61, 32.08], [-3.86, 4.46, 31.67], [-1.32, 3.23, 29.89], [-2.07, 6.63, 29.77], [-0.28, 5.17, 29.69]], "largest_force_eV_per_A": 0.074}, "notes_on_the_results": {"warnings": ["In the slab of Ca₃BiN, the elements' potentials have shifted from the bulk's by amounts that differ by 0.26 eV, and their mean places its edges.", "Ca₃BiN's bare levels, and so the dipole, are those of its partly filled plane, and may be far from a real surface's. So may the line-up, where the crystals hardly bond.", "The crystals have begun to react or mix, and the values include that. These atoms have lost at least half of their shortest bonds to their own crystal, and are bonded to the other: 1 Ca of Ca₃BiN (from N to As).", "The comparison with measurements had no search of the whole zone, and took every spin–orbit shift from r²SCAN, so it doesn't test how the edges of Ca₃BiN are found here."]}, "run_times": ["structure search with the learned potential PET-MAD and D3 (205 atoms): 230 s on 16 vCPUs (Intel Xeon).", "r²SCAN+rVV10 potentials and edges of a bulk crystal in our DFT code, 2 runs (5 to 7 atoms): 5 s each on 16 vCPUs (AMD EPYC).", "HSE06 band edges of a bulk crystal in our DFT code, 2 runs (5 to 7 atoms): 7 to 9 s each on 16 vCPUs (AMD EPYC).", "r²SCAN+rVV10 relaxation of a slab in our DFT code, 5 runs (100 to 205 atoms): 86 to 1,045 s each on 16 vCPUs (AMD EPYC).", "r²SCAN+rVV10 single point of a slab in our DFT code, 5 runs (100 to 205 atoms): 70 to 430 s each on 16 vCPUs (AMD EPYC).", "HSE06 band edges of Ca₄As₂O, at listed points and over the zone, in our DFT code (7 atoms): 11 s on 16 vCPUs (AMD EPYC).", "HSE06 band edges of Ca₃BiN, at listed points and over the zone, in our DFT code (5 atoms): 8 s on 16 vCPUs (AMD EPYC).", "HSE06 band edges of Ca₃BiN over the zone, without and with spin–orbit coupling, each started from r²SCAN, in our DFT code (5 atoms): 58 s on 16 vCPUs (Intel Xeon)."]}